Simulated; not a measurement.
{"material": "P-3m1 CaMg₂As₂(0001) on P-4m2 Ga₂AsP(100) [zincblende (110)]", "family": "junctions of semiconductors and insulators", "design": {"substrate": "Ga2AsP", "film": "CaMg2As2", "fit": 1}, "method": "One abrupt interface between two stoichiometric slabs in vacuum, at 0 K, with the film strained to the substrate. Indices are on the axes of each space group's standard setting. Each crystal was relaxed beforehand in r²SCAN+rVV10 in VASP. The learned potential PET-MAD ranked its faces and endings, and with D3 chose the arrangement, and but for magnetic metals and some other magnets set the film's thinning and inner displacements and each slab's far face, which DFT holds as they are. r²SCAN+rVV10 in our DFT code (PAW, 480 eV, dipole correction) relaxed up to 6 Å on each side of the interface, and the same atoms of each slab alone, for up to three pairs of endings. The values are those of the pair with the highest work of separation less the cost of its two cuts, which is the potential's less what the bare slabs gain in DFT. Band edges are those of the unstrained bulk crystals in HSE06, plus any spin–orbit shift from r²SCAN in VASP, lined up by the atoms' potentials in each slab's middle, and followed to the interface along any field there.", "check_against_measurements": {"summary": "The valence offsets were compared with published measurements on 103 pairs, whatever face was measured, and the conduction offsets on 40, many of them derived from measured gaps. They were 0.91 and 0.93 eV off (root mean square). Half of the valence offsets were within 0.38 eV, but 19 missed by over 1 eV, and the worst by 3.9 eV. Sorted afterwards, those with a face that is said to be made neutral by a partly filled plane, or with a warning of a field, did no better than predicting no change, and those with a gap of over 6 eV were about 1.2 eV off. The work and the dipole are unchecked. About a fifth of the library was added after this comparison: most of its magnets, ordered alloys and semimetals, every crystal of over 24 atoms, and those with Pr, Nd or a noble gas.", "properties": {"valence offset": {"bar": "missed, with a mean error in a change of 0.92 eV, against a bar of 0.35 and 1.76 for predicting no change", "least_change_taken_as_resolved": "0.95 eV"}, "conduction offset": {"bar": "missed, with a mean error in a change of 0.70 eV, against a bar of 0.35 and 1.42 for predicting no change", "least_change_taken_as_resolved": "0.95 eV"}}}, "warnings": ["Under this face, Ga₂AsP's ordered cell has planes with unlike shares of As and P, where a random alloy's are alike. So its bare levels and the values belong to this ordering and ending, and needn't be the alloy's.", "Ga₂AsP is a small ordered cell, which stands for a crystal whose mixed atoms are usually disordered. Its gap and band edges may differ from a random one's by a few tenths of an eV.", "Nothing tests how far the two crystals would react in time, or whether this interface could be grown. Other faces, endings or oxygen contents can give very different values."], "substrate": {"formula": "Ga2AsP", "space_group": "P-4m2", "lattice_lengths_A": [3.912, 3.912, 5.561], "face": "(100)", "cells_in_the_ending": 1, "outer_planes_before_relaxing": "GaP, GaAs at 2.0 Å", "on_the_relaxed_bare_face": "each element's outermost atom lies at a depth of 0.0 Å for P, 0.5 Å for Ga and 2.1 Å for As", "hse06_gap_eV": 1.76, "r2scan_rvv10_gap_without_spin_orbit_coupling_eV": 1.45, "spin_orbit_coupling_included": true, "bare_ionisation_energy_eV": 5.4, "bare_electron_affinity_eV": 3.64}, "film": {"formula": "CaMg2As2", "space_group": "P-3m1", "lattice_lengths_A": [4.335, 4.335, 7.099], "face": "(0001)", "cells_in_the_ending": 1, "outer_planes_before_relaxing": "Mg, As at 0.8 Å, Ca at 2.6 Å", "on_the_relaxed_bare_face": "each element's outermost atom lies at a depth of 0.0 Å for Mg, 0.6 Å for As and 2.3 Å for Ca", "note": "The lattice lengths are the unstrained crystal's, and the bare levels the strained film's.", "hse06_gap_eV": 1.84, "r2scan_rvv10_gap_without_spin_orbit_coupling_eV": 1.64, "spin_orbit_coupling_included": true, "bare_ionisation_energy_eV": 4.32, "bare_electron_affinity_eV": 2.47}, "fit": "5 cells of CaMg₂As₂(0001) on 4 of Ga₂AsP(100), with [1-100] along [010], in 87.0 Å² and 171 atoms; the film is strained by +4.2% and +2.6% in the plane and −1.8% along its normal", "values": {"valence_offset_eV": -0.26, "conduction_offset_eV": -0.18, "work_of_separation_J_per_m2": 0.89, "shortest_distance_across_A": 2.46, "interface_dipole_eV": -1.34, "alignment": "staggered (type II), with the lower conduction edge in CaMg₂As₂ and the higher valence edge in Ga₂AsP"}, "standard_errors": {}, "definitions": {"valence_offset_eV": "The film's valence edge less the substrate's.", "conduction_offset_eV": "The film's conduction edge less the substrate's.", "work_of_separation_J_per_m2": "The energy to part the interface into two relaxed slabs, with the film still strained.", "shortest_distance_across_A": "The shortest distance between an atom of the substrate and one of the film.", "interface_dipole_eV": "How far joining raises the film's levels against the substrate's, from where a common vacuum level puts them."}, "search": ["the learned potential PET-MAD, with D3's dispersion, relaxed 32 placings of 2 pairs of endings, and has a work of separation of 0.88 J/m² for this one", "Ga₂AsP ends, before relaxing and in one cell of its face, in GaP, GaAs at 2.0 Å", "CaMg₂As₂ ends, before relaxing and in one cell of its face, in Mg, As at 0.8 Å, Ca at 2.6 Å", "Ga₂AsP's indices are on its ordered cell's axes, and its (100) is the (110) face of its parent zincblende"], "other_endings": ["in the same DFT with Ga₂AsP ending in GaAs, GaP at 2.0 Å, which ranks 0.23 J/m² behind: valence offset +0.02 eV, conduction offset +0.10 eV, dipole −1.04 eV and work of separation 0.66 J/m², with a bare ionisation energy of 5.38 eV for Ga₂AsP and Mg–As nearest across (its joined cell's furthest atom, of Ga, moved 0.60 Å)"], "bonding": "shortest distance across 2.46 Å (Mg–P, the film's atom first); contacts within 1.17 times their covalent radii and 0.7 Å of both atoms' shortest: Mg–P 5.7 per nm² at 2.46–2.88 Å, As–Ga 3.4 per nm² at 2.57–2.66 Å, Mg–Ga 1.1 per nm² at 2.98 Å", "structure": {"cell_A": [[-7.824, 0.0, 0.0], [-3.912, -11.122, 0.0], [0.0, 0.0, 56.0]], "symbols": "Ga As Ga P Ga As Ga P Ga As Ga P Ga As Ga P Ga As Ga P Ga As Ga P Ga As Ga P Ga As Ga P Ga As Ga P Ga As Ga P Ga As Ga P Ga As Ga P Ga As Ga P Ga As Ga P Ga As Ga P Ga As Ga P Ga As Ga P Ga As Ga P Ga As Ga P Ga As Ga P Ga As Ga P Ga As Ga P Ga As Ga P Ga As Ga P Mg As Ca As Mg Mg As Ca As Mg Mg As Ca As Mg Mg As Ca As Mg Mg As Ca As Mg Mg As Ca As Mg Mg As Ca As Mg Mg As Ca As Mg Mg As Ca As Mg Mg As Ca As Mg Mg As Ca As Mg Mg As Ca As Mg Mg As Ca As Mg Mg As Ca As Mg Mg As Ca As Mg", "substrate_atoms": 96, "positions_from_the_learned_potential_A": [[-5.87, -1.01, 7.42], [-7.82, -5.39, 6.68], [-7.82, -4.13, 8.8], [-5.86, -2.78, 8.95], [-5.86, -1.41, 10.9], [-7.82, -5.52, 10.84], [-7.82, -4.12, 12.83], [-5.87, -2.78, 12.83], [-5.87, -1.44, 14.78], [-7.82, -5.56, 14.78], [-7.82, -4.12, 16.74], [-5.87, -2.78, 16.74], [-5.87, -1.44, 18.7], [-7.82, -5.56, 18.7], [-7.82, -4.12, 20.65], [-5.87, -2.78, 20.65], [-5.87, -1.44, 22.61], [-7.82, -5.56, 22.61], [-7.83, -4.1, 24.52], [-5.87, -2.77, 24.54], [-5.89, -1.36, 26.44], [-7.84, -5.6, 26.44], [-7.83, -3.84, 28.02], [-5.85, -2.74, 28.32], [-1.96, -1.01, 7.42], [-3.91, -5.39, 6.68], [-3.91, -4.13, 8.8], [-1.95, -2.78, 8.95], [-1.95, -1.41, 10.9], [-3.91, -5.52, 10.84], [-3.91, -4.12, 12.83], [-1.96, -2.78, 12.83], [-1.96, -1.44, 14.78], [-3.91, -5.56, 14.78], [-3.91, -4.12, 16.74], [-1.96, -2.78, 16.74], [-1.96, -1.44, 18.7], [-3.91, -5.56, 18.7], [-3.91, -4.12, 20.65], [-1.96, -2.78, 20.65], [-1.96, -1.44, 22.61], [-3.91, -5.56, 22.61], [-3.92, -4.15, 24.62], [-1.96, -2.8, 24.53], [-1.92, -1.46, 26.47], [-3.91, -5.58, 26.62], [-3.92, -4.08, 28.59], [-1.95, -2.67, 28.55], [-5.87, -6.57, 7.42], [-7.82, -10.95, 6.68], [-7.82, -9.69, 8.8], [-5.86, -8.34, 8.95], [-5.86, -6.97, 10.9], [-7.82, -11.08, 10.84], [-7.82, -9.68, 12.83], [-5.87, -8.34, 12.83], [-5.87, -7.0, 14.78], [-3.91, 0.0, 14.78], [-7.82, -9.68, 16.74], [-5.87, -8.34, 16.74], [-5.87, -7.0, 18.7], [-3.91, 0.0, 18.7], [-7.82, -9.68, 20.65], [-5.87, -8.34, 20.65], [-5.87, -7.0, 22.61], [-3.91, 0.0, 22.61], [-7.81, -9.7, 24.59], [-5.86, -8.36, 24.52], [-5.87, -7.02, 26.46], [-3.88, -0.04, 26.54], [-7.84, -9.77, 28.53], [-5.99, -8.23, 28.42], [-9.78, -6.57, 7.42], [-3.91, -10.95, 6.68], [-3.91, -9.69, 8.8], [-9.78, -8.34, 8.95], [-9.78, -6.97, 10.9], [-3.91, -11.08, 10.84], [-3.91, -9.68, 12.83], [-9.78, -8.34, 12.83], [-9.78, -7.0, 14.78], [0.0, 0.0, 14.78], [-3.91, -9.68, 16.74], [-9.78, -8.34, 16.74], [-9.78, -7.0, 18.7], [0.0, 0.0, 18.7], [-3.91, -9.68, 20.65], [-9.78, -8.34, 20.65], [-9.78, -7.0, 22.61], [0.0, 0.0, 22.61], [-3.92, -9.73, 24.63], [-9.79, -8.37, 24.53], [-9.8, -7.03, 26.45], [-3.94, -11.08, 26.69], [-3.96, -9.36, 28.62], [-9.73, -8.33, 28.37], [-8.03, -6.67, 49.32], [-9.35, -4.45, 48.78], [-6.72, -4.45, 46.98], [-8.02, -6.68, 45.29], [-9.33, -4.45, 44.5], [-8.02, -6.67, 42.6], [-9.33, -4.45, 41.81], [-6.72, -4.45, 40.06], [-8.02, -6.68, 38.32], [-9.33, -4.45, 37.53], [-8.02, -6.67, 35.62], [-9.35, -4.45, 34.87], [-6.69, -4.49, 33.16], [-8.02, -6.56, 31.61], [-9.25, -4.38, 30.78], [-4.12, -8.9, 49.32], [-5.43, -6.68, 48.78], [-2.8, -6.67, 46.98], [-4.11, -8.9, 45.29], [-5.42, -6.68, 44.5], [-4.1, -8.9, 42.6], [-5.42, -6.67, 41.81], [-2.8, -6.68, 40.06], [-4.1, -8.9, 38.32], [-5.42, -6.68, 37.53], [-4.1, -8.9, 35.62], [-5.39, -6.69, 34.82], [-2.8, -6.61, 33.14], [-4.16, -9.22, 31.26], [-5.58, -6.87, 30.53], [-8.03, -2.23, 49.32], [-1.52, -0.0, 48.78], [-6.72, -0.0, 46.98], [-8.02, -2.23, 45.29], [-1.5, -0.0, 44.5], [-8.02, -2.23, 42.6], [-1.51, -0.0, 41.81], [-6.72, -0.0, 40.06], [-8.02, -2.23, 38.32], [-1.5, -0.0, 37.53], [-8.02, -2.23, 35.62], [-5.45, -11.11, 34.85], [-10.71, -11.11, 33.16], [-7.99, -2.27, 31.81], [-1.5, -0.53, 30.42], [-4.12, -0.0, 49.32], [-9.35, -8.9, 48.78], [-6.72, -8.9, 46.98], [-4.11, -0.0, 45.29], [-9.33, -8.9, 44.5], [-4.1, -0.0, 42.6], [-9.33, -8.9, 41.81], [-6.72, -8.9, 40.06], [-4.1, -0.0, 38.32], [-9.33, -8.9, 37.53], [-4.1, -0.0, 35.62], [-9.34, -8.91, 34.81], [-6.72, -8.94, 33.04], [-7.97, -10.96, 30.93], [-9.41, -8.62, 30.8], [-4.12, -4.45, 49.32], [-5.43, -2.23, 48.78], [-2.8, -2.23, 46.98], [-4.11, -4.45, 45.29], [-5.42, -2.23, 44.5], [-4.1, -4.45, 42.6], [-5.42, -2.23, 41.81], [-2.8, -2.23, 40.06], [-4.1, -4.45, 38.32], [-5.42, -2.23, 37.53], [-4.1, -4.45, 35.62], [-5.38, -2.22, 34.82], [-2.76, -2.22, 33.19], [-4.12, -4.56, 31.11], [-5.58, -2.07, 30.69]], "relaxed_positions_A": [[-5.87, -1.01, 7.42], [-7.82, -5.39, 6.68], [-7.82, -4.13, 8.8], [-5.86, -2.78, 8.95], [-5.86, -1.41, 10.9], [-7.82, -5.52, 10.84], [-7.82, -4.12, 12.83], [-5.87, -2.78, 12.83], [-5.87, -1.44, 14.78], [-7.82, -5.56, 14.78], [-7.82, -4.12, 16.74], [-5.87, -2.78, 16.74], [-5.87, -1.44, 18.7], [-7.82, -5.56, 18.7], [-7.82, -4.12, 20.65], [-5.87, -2.78, 20.65], [-5.87, -1.44, 22.61], [-7.82, -5.56, 22.61], [-7.82, -4.1, 24.52], [-5.87, -2.77, 24.54], [-5.89, -1.36, 26.44], [-7.85, -5.59, 26.45], [-7.83, -3.83, 28.04], [-5.85, -2.74, 28.33], [-1.96, -1.01, 7.42], [-3.91, -5.39, 6.68], [-3.91, -4.13, 8.8], [-1.95, -2.78, 8.95], [-1.95, -1.41, 10.9], [-3.91, -5.52, 10.84], [-3.91, -4.12, 12.83], [-1.96, -2.78, 12.83], [-1.96, -1.44, 14.78], [-3.91, -5.56, 14.78], [-3.91, -4.12, 16.74], [-1.96, -2.78, 16.74], [-1.96, -1.44, 18.7], [-3.91, -5.56, 18.7], [-3.91, -4.12, 20.65], [-1.96, -2.78, 20.65], [-1.96, -1.44, 22.61], [-3.91, -5.56, 22.61], [-3.93, -4.15, 24.62], [-1.97, -2.8, 24.53], [-1.92, -1.47, 26.46], [-3.91, -5.58, 26.62], [-3.92, -4.07, 28.59], [-1.96, -2.65, 28.55], [-5.87, -6.57, 7.42], [-7.82, -10.95, 6.68], [-7.82, -9.69, 8.8], [-5.86, -8.34, 8.95], [-5.86, -6.97, 10.9], [-7.82, -11.08, 10.84], [-7.82, -9.68, 12.83], [-5.87, -8.34, 12.83], [-5.87, -7.0, 14.78], [-3.91, 0.0, 14.78], [-7.82, -9.68, 16.74], [-5.87, -8.34, 16.74], [-5.87, -7.0, 18.7], [-3.91, 0.0, 18.7], [-7.82, -9.68, 20.65], [-5.87, -8.34, 20.65], [-5.87, -7.0, 22.61], [-3.91, 0.0, 22.61], [-7.81, -9.69, 24.59], [-5.86, -8.35, 24.53], [-5.88, -7.02, 26.46], [-3.88, -0.04, 26.55], [-7.84, -9.78, 28.55], [-6.0, -8.23, 28.42], [-9.78, -6.57, 7.42], [-3.91, -10.95, 6.68], [-3.91, -9.69, 8.8], [-9.78, -8.34, 8.95], [-9.78, -6.97, 10.9], [-3.91, -11.08, 10.84], [-3.91, -9.68, 12.83], [-9.78, -8.34, 12.83], [-9.78, -7.0, 14.78], [0.0, 0.0, 14.78], [-3.91, -9.68, 16.74], [-9.78, -8.34, 16.74], [-9.78, -7.0, 18.7], [0.0, 0.0, 18.7], [-3.91, -9.68, 20.65], [-9.78, -8.34, 20.65], [-9.78, -7.0, 22.61], [0.0, 0.0, 22.61], [-3.92, -9.72, 24.63], [-9.79, -8.37, 24.53], [-9.8, -7.03, 26.45], [-3.95, -11.08, 26.7], [-3.97, -9.36, 28.63], [-9.73, -8.32, 28.37], [-8.03, -6.67, 49.35], [-9.34, -4.45, 48.81], [-6.71, -4.45, 47.01], [-8.02, -6.68, 45.33], [-9.33, -4.45, 44.53], [-8.02, -6.67, 42.63], [-9.33, -4.45, 41.84], [-6.71, -4.45, 40.1], [-8.01, -6.68, 38.35], [-9.33, -4.45, 37.56], [-8.02, -6.67, 35.66], [-9.35, -4.45, 34.9], [-6.69, -4.48, 33.17], [-8.02, -6.57, 31.62], [-9.24, -4.38, 30.79], [-4.12, -8.9, 49.35], [-5.43, -6.68, 48.81], [-2.8, -6.68, 47.01], [-4.1, -8.9, 45.33], [-5.42, -6.68, 44.53], [-4.1, -8.9, 42.63], [-5.42, -6.67, 41.84], [-2.8, -6.68, 40.1], [-4.1, -8.9, 38.35], [-5.42, -6.68, 37.56], [-4.1, -8.9, 35.66], [-5.39, -6.69, 34.85], [-2.79, -6.62, 33.16], [-4.16, -9.21, 31.28], [-5.58, -6.86, 30.52], [-8.03, -2.23, 49.35], [-1.52, -0.0, 48.81], [-6.71, -0.0, 47.01], [-8.02, -2.23, 45.33], [-1.5, -0.0, 44.53], [-8.02, -2.23, 42.63], [-1.5, -0.0, 41.84], [-6.71, -0.0, 40.1], [-8.01, -2.23, 38.35], [-1.5, -0.0, 37.56], [-8.02, -2.23, 35.66], [-5.44, -11.11, 34.89], [-10.72, -11.12, 33.17], [-7.99, -2.27, 31.81], [-1.5, -0.56, 30.38], [-4.12, -0.0, 49.35], [-9.34, -8.9, 48.81], [-6.71, -8.9, 47.01], [-4.1, -0.0, 45.33], [-9.33, -8.9, 44.53], [-4.1, -0.0, 42.63], [-9.33, -8.9, 41.84], [-6.71, -8.9, 40.1], [-4.1, -0.0, 38.35], [-9.33, -8.9, 37.56], [-4.1, -0.0, 35.66], [-9.34, -8.91, 34.84], [-6.71, -8.94, 33.05], [-7.96, -10.95, 30.94], [-9.41, -8.61, 30.8], [-4.12, -4.45, 49.35], [-5.43, -2.23, 48.81], [-2.8, -2.23, 47.01], [-4.1, -4.45, 45.33], [-5.42, -2.23, 44.53], [-4.1, -4.45, 42.63], [-5.42, -2.23, 41.84], [-2.8, -2.23, 40.1], [-4.1, -4.45, 38.35], [-5.42, -2.23, 37.56], [-4.1, -4.45, 35.66], [-5.37, -2.22, 34.85], [-2.75, -2.22, 33.2], [-4.11, -4.55, 31.11], [-5.59, -2.06, 30.68]], "largest_force_eV_per_A": 0.017}, "run_times": ["structure search with the learned potential PET-MAD and D3 (171 atoms): 227 s on 16 vCPUs (Intel Xeon).", "r²SCAN+rVV10 potentials and edges of a bulk crystal in our DFT code, 2 runs (4 to 5 atoms): 7 to 8 s each on 16 vCPUs (AMD EPYC, Intel Xeon).", "HSE06 band edges of a bulk crystal in our DFT code, 2 runs (4 to 5 atoms): 6 to 8 s each on 16 vCPUs (AMD EPYC).", "r²SCAN+rVV10 relaxation of a slab in our DFT code, 5 runs (75 to 171 atoms): 29 to 305 s each on 16 vCPUs (AMD EPYC).", "r²SCAN+rVV10 single point of a slab in our DFT code, 5 runs (75 to 171 atoms): 61 to 404 s each on 16 vCPUs (AMD EPYC)."]}